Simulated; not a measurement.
{"material": "R-3m Pt₂Te₃(0001) on I4₁/amd ZrSiO₄(100)", "family": "metals on semiconductors and insulators", "design": {"substrate": "ZrSiO4", "film": "Pt2Te3", "fit": 1}, "method": "One abrupt interface between two stoichiometric slabs in vacuum, at 0 K, with the film strained to the substrate. Indices are on the axes of each space group's standard setting. Each crystal was relaxed beforehand in r²SCAN+rVV10 in VASP. The learned potential PET-MAD ranked its faces and endings, and with D3 chose the arrangement, and but for magnetic metals and some other magnets set the film's thinning and inner displacements and each slab's far face, which DFT holds as they are. r²SCAN+rVV10 in our DFT code (PAW, 480 eV, dipole correction) relaxed up to 6 Å on each side of the interface, and the same atoms of each slab alone, for up to three pairs of endings. The values are those of the pair with the highest work of separation less the cost of its two cuts, which is the potential's less what the bare slabs gain in DFT. Band edges are those of the unstrained bulk crystals in HSE06, plus any spin–orbit shift from r²SCAN in VASP, lined up by the atoms' potentials in each slab's middle, and followed to the interface along any field there.", "check_against_measurements": {"summary": "The barriers were compared with published measurements on 249 pairs, whatever face was measured and with a pair's two barriers related by its measured gap, and were 0.45 eV off for electrons and 0.53 for holes (root mean square), with the largest misses on wide gaps. Their differences between two substrates under one metal beat predicting none, though for electrons only narrowly without the gaps of over 5 eV, but those between two metals on one substrate didn't: they were 0.44 eV off against 0.38, though 70% of those measured at 0.2 eV or more had the right sign. The works were compared with those of 62 pairs, mostly from liquid drops on ceramics or glass and then raised by 28% (the median by which the solid metals' calculated surface energies exceed their liquids' measured surface tensions), and were 0.76 J/m² too high on average, most of all on nitrides, SiC and diamond, and their differences were worse than predicting none (1.04 against 0.54 J/m²). The dipole is unchecked. Where two metals' barriers were calculated to differ by 0.65 eV or more, the measured difference was typically a third of that, so a ranking of metals is the calculation's, and may not hold in real contacts. The 25 electron barriers that were calculated at 0.6 eV or less, with 1.5 eV or more for holes, were 0.5 eV too low on average. About a fifth of the library was added after this comparison: most of its magnets, ordered alloys and semimetals, every crystal of over 24 atoms, and those with Pr, Nd or a noble gas. Eleven electron barriers with those metals, seven of them Cr's, were then 0.77 eV off, or 0.43 without Cr on BN, which was 2.2 eV too low. Three more were stopped unfinished.", "properties": {"electron barrier": {"bar": "missed, with an error in a change of substrate of 0.63 eV, against a bar of 0.40 and 1.31 for predicting no change", "least_change_taken_as_resolved": "0.65 eV"}, "hole barrier": {"bar": "missed, with an error in a change of substrate of 0.80 eV, against a bar of 0.40 and 1.71 for predicting no change", "least_change_taken_as_resolved": "0.8 eV"}}, "failed": {"a barrier's change between two metals on one substrate": "an error of 0.44 eV, against a bar of 0.40 and 0.38 for predicting no change", "work of separation": "an error in a change of 1.04 J/m², against a bar of 0.45 and 0.54 for predicting no change"}}, "known_limit": "Against measurements of liquid metals on crystals with a gap, this method's works of separation did worse than predicting no change. They are those of ideal, clean faces, and can be many times the measured ones, above all on diamond, SiC and nitrides.", "warnings": ["Nothing tests how far the two crystals would react in time, or whether this interface could be grown. Other faces, endings or oxygen contents can give very different values."], "substrate": {"formula": "ZrSiO4", "space_group": "I4_1/amd", "lattice_lengths_A": [6.605, 6.605, 5.99], "face": "(100)", "cells_in_the_ending": 1, "outer_planes_before_relaxing": "O₂, Zr₂Si₂O₄ at 1.2 Å, O₂ at 2.4 Å", "on_the_relaxed_bare_face": "each element's outermost atom lies at a depth of 0.0 Å for O, 1.1 Å for Si and 1.2 Å for Zr", "hse06_gap_eV": 6.49, "r2scan_rvv10_gap_without_spin_orbit_coupling_eV": 5.27, "spin_orbit_coupling_included": true, "bare_ionisation_energy_eV": 9.0, "bare_electron_affinity_eV": 2.51}, "film": {"formula": "Pt2Te3", "space_group": "R-3m", "lattice_lengths_A": [4.014, 4.014, 51.778], "face": "(0001)", "cells_in_the_ending": 1, "outer_planes_before_relaxing": "Te, Pt at 1.4 Å, Te at 2.7 Å", "on_the_relaxed_bare_face": "each element's outermost atom lies at a depth of 0.0 Å for Te and 1.4 Å for Pt", "note": "The lattice lengths are the unstrained crystal's, and the bare levels the strained film's.", "bare_work_function_eV": 4.6}, "fit": "6 cells of Pt₂Te₃(0001) on 2 of ZrSiO₄(100), with [10-10] along [010], in 79.1 Å² and 204 atoms; the film is strained by −0.5% and −5.0% in the plane and +4.7% along its normal", "values": {"electron_barrier_eV": 2.16, "hole_barrier_eV": 4.33, "work_of_separation_J_per_m2": 0.35, "shortest_distance_across_A": 3.14, "interface_dipole_eV": -0.07}, "standard_errors": {}, "definitions": {"electron_barrier_eV": "The substrate's conduction edge less the Fermi level.", "hole_barrier_eV": "The Fermi level less the substrate's valence edge.", "work_of_separation_J_per_m2": "The energy to part the interface into two relaxed slabs, with the film still strained.", "shortest_distance_across_A": "The shortest distance between an atom of the substrate and one of the film.", "interface_dipole_eV": "How far joining raises the film's levels against the substrate's, from where a common vacuum level puts them."}, "search": ["the learned potential PET-MAD, with D3's dispersion, relaxed 32 placings, and has a work of separation of 0.42 J/m² for this one", "ZrSiO₄ ends, before relaxing and in one cell of its face, in O₂, Zr₂Si₂O₄ at 1.2 Å, O₂ at 2.4 Å", "Pt₂Te₃ ends, before relaxing and in one cell of its face, in Te, Pt at 1.4 Å, Te at 2.7 Å"], "other_endings": [], "bonding": "shortest distance across 3.14 Å (Te–O, the film's atom first); contacts within 1.17 times their covalent radii and 0.7 Å of both atoms' shortest: none", "structure": {"cell_A": [[0.0, 6.605, 0.0], [-11.979, 0.0, 0.0], [0.0, 0.0, 50.4]], "symbols": "O O Zr Zr Si Si O O O O O O O O Zr Zr Si Si O O O O O O O O Zr Zr Si Si O O O O O O O O Zr Zr Si Si O O O O O O O O Zr Zr Si Si O O O O O O O O Zr Zr Si Si O O O O O O O O Zr Zr Si Si O O O O O O O O Zr Zr Si Si O O O O O O O O Zr Zr Si Si O O O O O O O O Zr Zr Si Si O O O O O O O O Zr Zr Si Si O O O O O O O O Zr Zr Si Si O O O O O O Te Pt Te Te Pt Pt Te Te Pt Te Te Pt Te Te Pt Pt Te Te Pt Te Te Pt Te Te Pt Pt Te Te Pt Te Te Pt Te Te Pt Pt Te Te Pt Te Te Pt Te Te Pt Pt Te Te Pt Te Te Pt Te Te Pt Pt Te Te Pt Te", "substrate_atoms": 144, "positions_from_the_learned_potential_A": [[-1.24, 3.3, 6.85], [-0.26, 6.6, 6.85], [-4.56, 6.6, 8.07], [-2.92, 3.3, 8.07], [-6.02, 3.3, 7.9], [-1.47, 6.6, 7.9], [-4.88, 2.11, 7.89], [-2.6, 1.19, 7.89], [-4.88, 4.49, 7.89], [-2.6, 5.41, 7.89], [-0.49, 6.6, 9.25], [-1.01, 3.3, 9.25], [-4.09, 6.6, 10.1], [-3.4, 3.3, 10.1], [-1.48, 3.3, 11.32], [-6.01, 6.61, 11.32], [-3.0, 6.6, 11.32], [-4.48, 3.3, 11.32], [-1.93, 5.38, 11.32], [-5.55, 4.52, 11.32], [-1.93, 1.22, 11.32], [-5.55, 2.08, 11.32], [-3.42, 3.3, 12.54], [-4.07, 0.0, 12.54], [-1.07, 3.3, 13.4], [-0.42, 0.0, 13.4], [-4.49, 0.0, 14.62], [-2.99, 3.3, 14.62], [-5.99, 3.3, 14.62], [-1.5, 0.0, 14.62], [-4.92, 2.08, 14.62], [-2.57, 1.22, 14.62], [-4.92, 4.52, 14.62], [-2.57, 5.39, 14.62], [-0.42, 0.0, 15.84], [-1.07, 3.3, 15.84], [-4.07, 0.0, 16.71], [-3.42, 3.3, 16.71], [-1.5, 3.3, 17.93], [-5.99, 0.0, 17.93], [-2.99, 0.0, 17.93], [-4.49, 3.3, 17.93], [-1.92, 5.39, 17.93], [-5.57, 4.52, 17.93], [-1.92, 1.22, 17.93], [-5.57, 2.08, 17.93], [-3.42, 3.3, 19.14], [-4.07, 0.0, 19.14], [-1.07, 3.3, 20.01], [-0.42, 0.0, 20.01], [-4.48, 0.0, 21.21], [-3.01, 3.3, 21.21], [-5.99, 3.3, 21.22], [-1.49, 0.0, 21.22], [-4.93, 2.08, 21.23], [-2.56, 1.22, 21.23], [-4.93, 4.52, 21.23], [-2.56, 5.39, 21.23], [-0.41, 0.0, 22.45], [-1.09, 3.3, 22.45], [-4.02, 0.0, 23.3], [-3.46, 3.31, 23.3], [-1.55, 3.31, 24.47], [-5.94, 0.01, 24.47], [-3.03, 0.01, 24.62], [-4.46, 3.32, 24.63], [-1.89, 5.43, 24.64], [-5.59, 4.51, 24.65], [-1.9, 1.21, 24.65], [-5.59, 2.12, 24.63], [-3.27, 3.34, 25.72], [-4.21, 0.03, 25.72], [-7.23, 3.3, 6.85], [-6.25, 6.6, 6.85], [-10.55, 6.6, 8.07], [-8.91, 3.3, 8.07], [-0.03, 3.3, 7.9], [-7.46, 6.6, 7.9], [-10.87, 2.11, 7.89], [-8.59, 1.19, 7.89], [-10.87, 4.49, 7.89], [-8.59, 5.41, 7.89], [-6.48, 6.6, 9.25], [-7.0, 3.3, 9.25], [-10.08, 6.6, 10.1], [-9.39, 3.3, 10.1], [-7.47, 3.3, 11.32], [-0.02, 6.61, 11.32], [-8.99, 6.6, 11.32], [-10.47, 3.3, 11.32], [-7.92, 5.38, 11.32], [-11.54, 4.52, 11.32], [-7.92, 1.22, 11.32], [-11.54, 2.08, 11.32], [-9.41, 3.3, 12.54], [-10.06, 0.0, 12.54], [-7.06, 3.3, 13.4], [-6.41, 0.0, 13.4], [-10.48, 0.0, 14.62], [-8.98, 3.3, 14.62], [0.0, 3.3, 14.62], [-7.49, 0.0, 14.62], [-10.91, 2.08, 14.62], [-8.56, 1.22, 14.62], [-10.91, 4.52, 14.62], [-8.56, 5.39, 14.62], [-6.41, 0.0, 15.84], [-7.06, 3.3, 15.84], [-10.06, 0.0, 16.71], [-9.41, 3.3, 16.71], [-7.49, 3.3, 17.93], [0.0, 0.0, 17.93], [-8.98, 0.0, 17.93], [-10.48, 3.3, 17.93], [-7.91, 5.39, 17.93], [-11.56, 4.52, 17.93], [-7.91, 1.22, 17.93], [-11.56, 2.08, 17.93], [-9.41, 3.3, 19.14], [-10.06, 0.0, 19.14], [-7.06, 3.3, 20.01], [-6.41, 0.0, 20.01], [-10.46, 0.0, 21.2], [-9.0, 3.3, 21.2], [-0.0, 3.3, 21.22], [-7.48, 6.6, 21.22], [-10.92, 2.08, 21.23], [-8.55, 1.22, 21.23], [-10.92, 4.52, 21.23], [-8.55, 5.39, 21.23], [-6.4, 6.6, 22.45], [-7.08, 3.31, 22.45], [-10.01, 6.6, 23.29], [-9.46, 3.3, 23.29], [-7.54, 3.29, 24.46], [-11.92, 6.59, 24.46], [-9.02, 6.59, 24.61], [-10.45, 3.28, 24.61], [-7.88, 5.4, 24.65], [-11.58, 4.48, 24.62], [-7.88, 1.18, 24.62], [-11.58, 2.09, 24.65], [-9.26, 3.25, 25.7], [-10.2, 6.56, 25.7], [-10.73, 1.19, 43.55], [-0.75, 0.13, 42.09], [-10.73, 5.68, 40.65], [-10.72, 1.34, 37.88], [-0.74, 0.28, 36.6], [-0.74, 2.5, 35.09], [-10.72, 1.44, 33.8], [-0.76, 0.39, 31.02], [-10.73, 5.96, 29.59], [-10.75, 1.61, 28.17], [-2.75, 1.19, 43.55], [-4.74, 0.13, 42.09], [-2.75, 5.68, 40.65], [-2.74, 1.34, 37.88], [-4.73, 0.28, 36.6], [-4.73, 2.5, 35.09], [-2.74, 1.44, 33.8], [-4.71, 0.38, 31.06], [-2.75, 5.92, 29.6], [-2.72, 1.54, 28.18], [-0.75, 4.5, 43.55], [-2.75, 3.43, 42.09], [-0.75, 2.37, 40.65], [-0.74, 4.64, 37.88], [-2.74, 3.58, 36.6], [-2.74, 5.81, 35.09], [-0.74, 4.74, 33.8], [-2.78, 3.68, 31.06], [-0.75, 2.64, 29.64], [-0.75, 4.87, 28.13], [-6.74, 1.19, 43.55], [-8.74, 0.13, 42.09], [-6.74, 5.68, 40.65], [-6.73, 1.34, 37.88], [-8.73, 0.28, 36.6], [-8.73, 2.5, 35.09], [-6.73, 1.44, 33.8], [-8.75, 0.41, 31.03], [-6.73, 5.94, 29.64], [-6.74, 1.56, 28.13], [-4.74, 4.5, 43.55], [-6.74, 3.43, 42.09], [-4.74, 2.37, 40.65], [-4.73, 4.64, 37.88], [-6.73, 3.58, 36.6], [-6.73, 5.81, 35.09], [-4.73, 4.74, 33.8], [-6.73, 3.7, 31.02], [-4.74, 2.61, 29.6], [-4.76, 4.84, 28.18], [-8.74, 4.5, 43.55], [-10.73, 3.43, 42.09], [-8.74, 2.37, 40.65], [-8.73, 4.64, 37.88], [-10.72, 3.58, 36.6], [-10.72, 5.81, 35.09], [-8.73, 4.74, 33.8], [-10.71, 3.71, 31.03], [-8.73, 2.66, 29.59], [-8.71, 4.92, 28.17]], "relaxed_positions_A": [[-1.24, 3.3, 6.85], [-0.26, 6.6, 6.85], [-4.56, 6.6, 8.07], [-2.92, 3.3, 8.07], [-6.02, 3.3, 7.9], [-1.47, 6.6, 7.9], [-4.88, 2.11, 7.89], [-2.6, 1.19, 7.89], [-4.88, 4.49, 7.89], [-2.6, 5.41, 7.89], [-0.49, 6.6, 9.25], [-1.01, 3.3, 9.25], [-4.09, 6.6, 10.1], [-3.4, 3.3, 10.1], [-1.48, 3.3, 11.32], [-6.01, 6.61, 11.32], [-3.0, 6.6, 11.32], [-4.48, 3.3, 11.32], [-1.93, 5.38, 11.32], [-5.55, 4.52, 11.32], [-1.93, 1.22, 11.32], [-5.55, 2.08, 11.32], [-3.42, 3.3, 12.54], [-4.07, 0.0, 12.54], [-1.07, 3.3, 13.4], [-0.42, 0.0, 13.4], [-4.49, 0.0, 14.62], [-2.99, 3.3, 14.62], [-5.99, 3.3, 14.62], [-1.5, 0.0, 14.62], [-4.92, 2.08, 14.62], [-2.57, 1.22, 14.62], [-4.92, 4.52, 14.62], [-2.57, 5.39, 14.62], [-0.42, 0.0, 15.84], [-1.07, 3.3, 15.84], [-4.07, 0.0, 16.71], [-3.42, 3.3, 16.71], [-1.5, 3.3, 17.93], [-5.99, 0.0, 17.93], [-2.99, 0.0, 17.93], [-4.49, 3.3, 17.93], [-1.92, 5.39, 17.93], [-5.57, 4.52, 17.93], [-1.92, 1.22, 17.93], [-5.57, 2.08, 17.93], [-3.42, 3.3, 19.14], [-4.07, 0.0, 19.14], [-1.07, 3.3, 20.01], [-0.42, 0.0, 20.01], [-4.48, -0.0, 21.23], [-3.01, 3.3, 21.23], [-6.0, 3.3, 21.23], [-1.49, -0.0, 21.23], [-4.93, 2.08, 21.23], [-2.56, 1.22, 21.23], [-4.93, 4.52, 21.23], [-2.56, 5.38, 21.23], [-0.4, -0.0, 22.45], [-1.1, 3.3, 22.44], [-4.01, 0.0, 23.29], [-3.47, 3.31, 23.29], [-1.55, 3.31, 24.49], [-5.93, 0.01, 24.49], [-3.02, 0.01, 24.62], [-4.46, 3.31, 24.62], [-1.89, 5.42, 24.62], [-5.6, 4.5, 24.63], [-1.89, 1.2, 24.63], [-5.6, 2.12, 24.62], [-3.26, 3.33, 25.69], [-4.22, 0.03, 25.69], [-7.23, 3.3, 6.85], [-6.25, 6.6, 6.85], [-10.55, 6.6, 8.07], [-8.91, 3.3, 8.07], [-0.03, 3.3, 7.9], [-7.46, 6.6, 7.9], [-10.87, 2.11, 7.89], [-8.59, 1.19, 7.89], [-10.87, 4.49, 7.89], [-8.59, 5.41, 7.89], [-6.48, 6.6, 9.25], [-7.0, 3.3, 9.25], [-10.08, 6.6, 10.1], [-9.39, 3.3, 10.1], [-7.47, 3.3, 11.32], [-0.02, 6.61, 11.32], [-8.99, 6.6, 11.32], [-10.47, 3.3, 11.32], [-7.92, 5.38, 11.32], [-11.54, 4.52, 11.32], [-7.92, 1.22, 11.32], [-11.54, 2.08, 11.32], [-9.41, 3.3, 12.54], [-10.06, 0.0, 12.54], [-7.06, 3.3, 13.4], [-6.41, 0.0, 13.4], [-10.48, 0.0, 14.62], [-8.98, 3.3, 14.62], [0.0, 3.3, 14.62], [-7.49, 0.0, 14.62], [-10.91, 2.08, 14.62], [-8.56, 1.22, 14.62], [-10.91, 4.52, 14.62], [-8.56, 5.39, 14.62], [-6.41, 0.0, 15.84], [-7.06, 3.3, 15.84], [-10.06, 0.0, 16.71], [-9.41, 3.3, 16.71], [-7.49, 3.3, 17.93], [0.0, 0.0, 17.93], [-8.98, 0.0, 17.93], [-10.48, 3.3, 17.93], [-7.91, 5.39, 17.93], [-11.56, 4.52, 17.93], [-7.91, 1.22, 17.93], [-11.56, 2.08, 17.93], [-9.41, 3.3, 19.14], [-10.06, 0.0, 19.14], [-7.06, 3.3, 20.01], [-6.41, 0.0, 20.01], [-10.47, -0.0, 21.23], [-9.0, 3.3, 21.23], [-0.01, 3.3, 21.23], [-7.48, 6.6, 21.23], [-10.92, 2.08, 21.22], [-8.55, 1.22, 21.22], [-10.92, 4.52, 21.22], [-8.55, 5.38, 21.22], [-6.39, 6.6, 22.44], [-7.08, 3.3, 22.45], [-10.0, 6.6, 23.28], [-9.46, 3.3, 23.28], [-7.54, 3.29, 24.49], [-11.92, 6.59, 24.49], [-9.01, 6.59, 24.61], [-10.46, 3.29, 24.61], [-7.88, 5.4, 24.63], [-11.59, 4.48, 24.61], [-7.88, 1.18, 24.61], [-11.59, 2.1, 24.63], [-9.26, 3.27, 25.68], [-10.21, 6.57, 25.68], [-10.74, 1.21, 43.63], [-0.76, 0.15, 42.17], [-10.74, 5.69, 40.73], [-10.73, 1.35, 37.96], [-0.75, 0.29, 36.68], [-0.75, 2.52, 35.16], [-10.73, 1.46, 33.88], [-0.75, 0.4, 31.14], [-10.73, 5.96, 29.71], [-10.76, 1.6, 28.3], [-2.75, 1.21, 43.63], [-4.75, 0.15, 42.17], [-2.75, 5.69, 40.73], [-2.74, 1.35, 37.96], [-4.74, 0.29, 36.68], [-4.74, 2.52, 35.16], [-2.74, 1.46, 33.88], [-4.72, 0.4, 31.16], [-2.75, 5.93, 29.72], [-2.71, 1.55, 28.31], [-0.76, 4.51, 43.63], [-2.75, 3.45, 42.17], [-0.76, 2.39, 40.73], [-0.75, 4.66, 37.96], [-2.74, 3.6, 36.68], [-2.74, 5.82, 35.16], [-0.75, 4.76, 33.88], [-2.76, 3.7, 31.16], [-0.75, 2.64, 29.76], [-0.75, 4.88, 28.25], [-6.75, 1.21, 43.63], [-8.74, 0.15, 42.17], [-6.75, 5.69, 40.73], [-6.74, 1.35, 37.96], [-8.73, 0.29, 36.68], [-8.73, 2.52, 35.16], [-6.74, 1.46, 33.88], [-8.75, 0.42, 31.14], [-6.74, 5.95, 29.76], [-6.74, 1.58, 28.25], [-4.75, 4.51, 43.63], [-6.75, 3.45, 42.17], [-4.75, 2.39, 40.73], [-4.74, 4.66, 37.96], [-6.74, 3.6, 36.68], [-6.74, 5.82, 35.16], [-4.74, 4.76, 33.88], [-6.73, 3.7, 31.14], [-4.74, 2.63, 29.72], [-4.77, 4.86, 28.31], [-8.74, 4.51, 43.63], [-10.74, 3.45, 42.17], [-8.74, 2.39, 40.73], [-8.73, 4.66, 37.96], [-10.73, 3.6, 36.68], [-10.73, 5.82, 35.16], [-8.73, 4.76, 33.88], [-10.72, 3.72, 31.14], [-8.73, 2.65, 29.71], [-8.7, 4.91, 28.3]], "largest_force_eV_per_A": 0.07}, "run_times": ["structure search with the learned potential PET-MAD and D3 (204 atoms): 643 s on 16 vCPUs (AMD EPYC).", "r²SCAN+rVV10 potentials and edges of a bulk crystal in our DFT code (12 atoms): 5 s on 16 vCPUs (AMD EPYC).", "HSE06 band edges of a bulk crystal in our DFT code (12 atoms): 9 s on 16 vCPUs (AMD EPYC).", "r²SCAN+rVV10 relaxation of a slab in our DFT code, 3 runs (60 to 204 atoms): 81 to 1,469 s each on 16 vCPUs (AMD EPYC).", "r²SCAN+rVV10 single point of a slab in our DFT code (204 atoms): 497 s on 60 vCPUs (AMD EPYC).", "r²SCAN+rVV10 single point of a slab in our DFT code, 2 runs (60 to 144 atoms): 60 to 270 s each on 16 vCPUs (AMD EPYC, Intel Xeon)."]}